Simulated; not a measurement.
{"formula": "Mg4MnSe5", "space_group": "Cm", "property": "Bader charges", "method": {"name": "r²SCAN+rVV10, with Bader's analysis of the density", "program": "our DFT code", "known_error": "In our tests on over 100 crystals, our DFT code's and VASP's mean charges of an element differed by 0.01 e in the median, and by about 0.3 e at most, in perchlorates, where our DFT code's match a calculation with all the electrons."}, "notes": ["Sites are numbered by element in the order of the structure's list, and are given only where an element's atoms differ by 0.05 e or more.", "A Bader charge is not an oxidation state: in a salt it's usually smaller, and in an alloy it also counts how the atoms share the space.", "Our own script averages the atoms' charges, and gives any maximum of the density on a bond between two like atoms of a non-metal or metalloid to those atoms.", "The remaining notes are on the crystal's structure and ground state.", "Without a U, the gap in r²SCAN+rVV10 of a compound with moments on an open d shell can be several times too narrow.", "r²SCAN+rVV10 can choose the wrong magnetic order, or give one to a crystal that really has none."], "values": {"mean_charges_e": {"Mg": 1.65, "Mn": 1.14, "Se": -1.55}, "charges_of_unlike_sites_e": {"Se1": -1.39, "Se2": -1.65, "Se3": -1.65, "Se4": -1.52, "Se5": -1.52}, "mean_basin_volumes_Å3": {"Mg": 6.8, "Mn": 15.5, "Se": 43.1}}, "structure": {"cell": {"a": 13.866, "b": 4.176, "c": 10.239, "beta": 119.54}, "sites": [["Mg", "2a", 0, 0, 0], ["Mg", "2a", 0.2008, 0, 0.8012], ["Mg", "2a", 0.399, 0, 0.597], ["Mg", "2a", 0.598, 0, 0.3986], ["Mn", "2a", 0.7988, 0, 0.1988], ["Se", "2a", 0.2016, 0, 0.0529], ["Se", "2a", 0.4003, 0, 0.8486], ["Se", "2a", 0.6, 0, 0.6503], ["Se", "2a", 0.798, 0, 0.446], ["Se", "2a", 0.9969, 0, 0.2483]], "relaxed_in": "r²SCAN+rVV10", "starting_structure": "a guess, made by putting other elements into another crystal's structure, and relaxing or resizing it with learned potentials"}, "ground_state": {"method": "r²SCAN+rVV10", "program": "our DFT code", "energy_above_hull_meV_per_atom": 29, "magnetic_order": "antiferromagnetic"}, "run_times": {"this_property": ["Our DFT code, r²SCAN+rVV10 single point with Bader charges (20 atoms, 80 k-points, spin-polarised): 90 s on 16 vCPUs (AMD EPYC)."]}}